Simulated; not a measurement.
{"formula": "La4Ag2In5", "space_group": "P2/m", "property": "Bader charges", "method": {"name": "r²SCAN, with Bader's analysis of the density", "program": "our DFT code", "known_error": "In our tests on over 100 crystals, our DFT code's and VASP's mean charges of an element differed by 0.01 e in the median, and by about 0.3 e at most, in perchlorates, where our DFT code's match a calculation with all the electrons."}, "notes": ["Sites are numbered by element in the order of the structure's list, and are given only where an element's atoms differ by 0.05 e or more.", "A Bader charge is not an oxidation state: in a salt it's usually smaller, and in an alloy it also counts how the atoms share the space.", "Our own script averages the atoms' charges, and gives any maximum of the density on a bond between two like atoms of a non-metal or metalloid to those atoms.", "Electrons between the atoms, as in an electride, count as an atom's unless the density has a maximum there."], "caution": "The crystal's structure or ground state is in some doubt; see the notes after the results.", "structure": {"cell": {"a": 8.036, "b": 3.692, "c": 10.418, "beta": 94.41}, "sites": [["La", "2m", 0.2314, 0, 0.5548], ["La", "2m", 0.3347, 0, 0.1201], ["Ag", "2n", 0.4413, 0.5, 0.367], ["In", "1b", 0, 0.5, 0], ["In", "2n", 0.0606, 0.5, 0.2952], ["In", "2n", 0.3026, 0.5, 0.8352]], "relaxed_in": "r²SCAN", "starting_structure": "a guess, made by putting other elements into a known structure and scaling its cell"}, "values": {"mean_charges_e": {"La": 1.27, "Ag": -0.87, "In": -0.67}, "charges_of_unlike_sites_e": {"In1": -0.56, "In2": -0.7, "In3": -0.7}, "mean_basin_volumes_Å3": {"La": 24.9, "Ag": 25.8, "In": 31.4}}, "ground_state": {"method": "r²SCAN", "program": "our DFT code", "energy_above_hull_meV_per_atom": 114, "magnetic_order": "ferromagnetic", "kind_of_order_is_decided_in_this_method": false}, "notes_on_the_results": {"notes": ["The remaining notes are on the crystal's structure and ground state.", "The crystal's relaxation moved far from the starting structure.", "The magnetic order is undecided, since the lowest states are too close to rank with confidence. DFT often gives a metal weak moments that the real one lacks, so this one's may not be real."]}, "run_times": {"this_property": ["Our DFT code, r²SCAN single point with Bader charges (11 atoms, 280 k-points, spin-polarised): 70 s on 16 vCPUs (AMD EPYC)."]}}